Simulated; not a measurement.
{"formula": "Y6Ir2Ga", "space_group": "Immm", "property": "plasma frequency and Fermi velocity", "method": {"name": "r²SCAN", "program": "The DFT code and BoltzTraP2 26.3.1", "known_error": "In our tests on 28 metals, its plasma frequencies missed the measured ones by 13% in the median and were mostly too high, most of all in the magnets Fe and FeSn, at 1.7 and 2.6 times the measured."}, "notes": ["BoltzTraP2 interpolated the bands from 591 irreducible k-points. The sums over the Fermi surface are at 300 K, without spin–orbit coupling. The plasma frequency is Drude's, unscreened. All electrons are taken to have one mean free path λ, which isn't calculated. Correlations that make electrons heavier are left out."], "structure": {"cell": {"a": 9.381, "b": 9.599, "c": 10.219}, "sites": [["Y", "8l", 0, 0.303, 0.2401], ["Y", "8m", 0.1903, 0, 0.1686], ["Y", "8n", 0.2794, 0.3218, 0], ["Ir", "4g", 0, 0.1697, 0], ["Ir", "4i", 0, 0, 0.3719], ["Ga", "2b", 0, 0.5, 0.5], ["Ga", "2d", 0.5, 0, 0.5]], "relaxed_in": "r²SCAN", "starting_structure": "a guess, made by putting other elements into another crystal's structure, and relaxing or resizing it with learned potentials"}, "values": {"plasma_frequency_eV": 1.61, "rms_fermi_velocity_1e5_m_per_s": 1.94, "resistivity_times_mean_free_path_1e-16_ohm_m2": 40.6, "lowest_plasma_frequency_eV": 1.53, "highest_plasma_frequency_eV": 1.76, "resistivity_times_mean_free_path_along_best_axis_1e-16_ohm_m2": 33.2, "resistivity_times_mean_free_path_along_worst_axis_1e-16_ohm_m2": 47.3}, "ground_state": {"method": "r²SCAN", "program": "dft", "energy_above_hull_meV_per_atom": 42, "magnetic_order": "none"}, "notes_on_the_results": {"notes": ["The plasma frequency is 1.76 eV along a, 1.53 along b and 1.53 along c, with a root mean square of 1.61. On their own k-mesh, these sums have 0.68 states per eV and atom at the Fermi level.", "The resistivity times λ is 33.2 × 10⁻¹⁶ Ω m² along a, 44.2 along c and 47.3 along b, with a harmonic mean of 40.6."]}, "run_times": {"this_property": ["r²SCAN single point with band energies, 7 runs (18 atoms, 96 k-points): from 24 s (bands at 38 k-points) to 91 s (bands at 320 k-points) on 16 vCPUs (Intel Xeon), summing to 6.2 min.", "BoltzTraP2, band interpolation and Boltzmann transport, 4 runs (18 atoms, 9 bands): from 2 s (216 irreducible k-points) to 6 s (591 irreducible k-points) on 4 vCPUs (Intel Xeon), summing to 16 s.", "Together these used 1.7 vCPU-hours."]}}